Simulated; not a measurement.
{"series": "Adsorption of SiMe3(NHSiMe3) on H-ended (100) faces", "what_changes": "the semiconductor", "about": "These values are gathered from the members' own records, and the series may have further members that aren't given here. A pair of members is compared in the methods that have both. The methods disagree on it if two put it in opposite orders, each by more than any stated margin, and it's otherwise too close to tell if one is within that margin. Signs are counted likewise. A percentage is null where the mean size is within the margin. Agreement between methods doesn't show that they're right.", "quantities": [{"quantity": "adsorption energy, in eV", "methods_and_checks": ["Plane-wave PAW DFT, with one adsorbate in a periodic slab's cell. A learned potential proposed the poses, r²SCAN+rVV10 relaxed the best, and the other functionals took its lowest structure, which they relaxed again on metals and left as it was elsewhere, so another form may be lower in them. Each value is for the lowest structure found in which the adsorbate stays whole, counted from the clean slab and the free adsorbate, and is negative for binding. A member that reacted in every start, or in effect in its lowest structure, is missing. Reactions weren't searched for and no barrier was calculated, so a member with no remark on a lower product may be only metastable too. Members can also differ in their cell, as each one's coverage shows, and unlike surfaces in their slab's thickness and in how fully they're ended."], "members": [{"member": "diamond(100)-(2×1), with one H on each dimer atom", "note": "1.0 per nm²; no bond to the surface; its class is unchecked against measurements", "r²SCAN+rVV10": -0.57, "rev-vdW-DF2": -0.5, "RPBE-D3": -0.57, "HSE06-D3": -0.64, "ωB97M-V": -0.69}, {"member": "Si(100)-(2×1), with one H on each dimer atom", "note": "0.8 per nm²; no bond to the surface; its class is unchecked against measurements", "r²SCAN+rVV10": -0.48, "rev-vdW-DF2": -0.49, "RPBE-D3": -0.49, "HSE06-D3": -0.64, "ωB97M-V": -0.6}, {"member": "Si₀.₅Ge₀.₅(100)-(2×1), with one H on each dimer atom", "note": "0.8 per nm²; no bond to the surface; its class is unchecked against measurements", "r²SCAN+rVV10": -0.5, "rev-vdW-DF2": -0.49, "RPBE-D3": -0.52, "HSE06-D3": -0.67, "ωB97M-V": -0.61}, {"member": "Ge(100)-(2×1), with one H on each dimer atom", "note": "0.8 per nm²; no bond to the surface; its class is unchecked against measurements", "r²SCAN+rVV10": -0.5, "rev-vdW-DF2": -0.45, "RPBE-D3": -0.48, "HSE06-D3": -0.7, "ωB97M-V": -0.65}], "agreement": {"margin": 0.05, "all methods": {"on_each_member's_sign": {"agree": 4, "disagree": 0}, "on_each_pair's_order": {"agree": 0, "disagree": 1, "too_close_to_tell": 5}}, "rev-vdW-DF2 against r²SCAN+rVV10": {"on_each_member's_sign": {"agree": 4, "disagree": 0}, "on_each_pair's_order": {"agree": 0, "disagree": 0, "too_close_to_tell": 6}, "mean_difference": 0.03, "mean_absolute_difference_as_percent_of_the_mean_size": 6.8, "mean_absolute_difference_in_changes_between_members_as_percent_of_their_mean_size": null}, "RPBE-D3 against r²SCAN+rVV10": {"on_each_member's_sign": {"agree": 4, "disagree": 0}, "on_each_pair's_order": {"agree": 2, "disagree": 0, "too_close_to_tell": 4}, "mean_difference": -0.0025, "mean_absolute_difference_as_percent_of_the_mean_size": 2.4, "mean_absolute_difference_in_changes_between_members_as_percent_of_their_mean_size": null}, "HSE06-D3 against r²SCAN+rVV10": {"on_each_member's_sign": {"agree": 4, "disagree": 0}, "on_each_pair's_order": {"agree": 0, "disagree": 1, "too_close_to_tell": 5}, "mean_difference": -0.15, "mean_absolute_difference_as_percent_of_the_mean_size": 29.3, "mean_absolute_difference_in_changes_between_members_as_percent_of_their_mean_size": null}, "ωB97M-V against r²SCAN+rVV10": {"on_each_member's_sign": {"agree": 4, "disagree": 0}, "on_each_pair's_order": {"agree": 2, "disagree": 0, "too_close_to_tell": 4}, "mean_difference": -0.125, "mean_absolute_difference_as_percent_of_the_mean_size": 24.4, "mean_absolute_difference_in_changes_between_members_as_percent_of_their_mean_size": null}}}]}